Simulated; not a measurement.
{"formula": "Fr3KCl4", "space_group": "Cmmm", "property": "Bader charges", "method": {"name": "r²SCAN+rVV10, with Bader's analysis of the density", "program": "our DFT code", "known_error": "In our tests on over 100 crystals, our DFT code's and VASP's mean charges of an element differed by 0.01 e in the median, and by about 0.3 e at most, in perchlorates, where our DFT code's match a calculation with all the electrons."}, "notes": ["A Bader charge is not an oxidation state: in a salt it's usually smaller, and in an alloy it also counts how the atoms share the space.", "Our own script averages the atoms' charges, and gives any maximum of the density on a bond between two like atoms of a non-metal or metalloid to those atoms.", "The values leave out spin–orbit coupling.", "The remaining notes are on the crystal's structure and ground state.", "Nearly all the compounds of Fr from which the hull is built are copies of like elements' compounds, so a missing competing phase is likelier than usual.", "The gap of a halide in r²SCAN+rVV10 is typically 25 to 35% too narrow, by our tests.", "With spin–orbit coupling a gap in r²SCAN+rVV10 is usually too narrow, so it needn't be nearer the real one than the gap without."], "values": {"mean_charges_e": {"Fr": 0.86, "K": 0.87, "Cl": -0.86}, "mean_basin_volumes_Å3": {"Fr": 44.3, "K": 23.8, "Cl": 39.9}}, "structure": {"cell": {"a": 9.797, "b": 13.759, "c": 4.837}, "sites": [["Fr", "2a", 0, 0, 0], ["Fr", "4f", 0.25, 0.25, 0.5], ["K", "2b", 0.5, 0, 0], ["Cl", "4h", 0.2724, 0, 0.5], ["Cl", "4i", 0, 0.264, 0]], "relaxed_in": "r²SCAN+rVV10", "starting_structure": "a guess, made by putting other elements into another crystal's structure, with its cell estimated from like compounds, by learned potentials and a fit to DFT's volumes"}, "ground_state": {"method": "r²SCAN+rVV10", "program": "our DFT code", "energy_above_hull_meV_per_atom": 60, "magnetic_order": "none"}, "notes_on_the_results": {"notes": ["The basins leave out 3% of the cell, where the density is under 0.001 electrons per bohr³."]}, "run_times": {"this_property": ["Our DFT code, r²SCAN+rVV10 single point with Bader charges (8 atoms, 120 k-points): 34 s on 4 vCPUs (Intel Xeon)."]}}